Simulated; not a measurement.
{"material": "P6₃mc GaN(11-20) on Pnnm RuP₂(010)", "family": "junctions of semiconductors and insulators", "design": {"substrate": "RuP2", "film": "GaN", "fit": 1}, "method": "One abrupt interface between two stoichiometric slabs in vacuum, at 0 K, with the film strained to the substrate. Indices are on the axes of each space group's standard setting. Each crystal was relaxed beforehand in r²SCAN+rVV10 in VASP. The learned potential PET-MAD ranked its faces and endings, and with D3 chose the arrangement, and but for magnetic metals and some other magnets set the film's thinning and inner displacements and each slab's far face, which DFT holds as they are. r²SCAN+rVV10 in our DFT code (PAW, 480 eV, dipole correction) relaxed up to 6 Å on each side of the interface, and the same atoms of each slab alone, for up to three pairs of endings. The values are those of the pair with the highest work of separation less the cost of its two cuts, which is the potential's less what the bare slabs gain in DFT. Band edges are those of the unstrained bulk crystals in HSE06, plus any spin–orbit shift from r²SCAN in VASP, lined up by the atoms' potentials in each slab's middle, and followed to the interface along any field there.", "check_against_measurements": {"summary": "The valence offsets were compared with published measurements on 103 pairs, whatever face was measured, and the conduction offsets on 40, many of them derived from measured gaps. They were 0.91 and 0.93 eV off (root mean square). Half of the valence offsets were within 0.38 eV, but 19 missed by over 1 eV, and the worst by 3.9 eV. Sorted afterwards, those with a face that is said to be made neutral by a partly filled plane, or with a warning of a field, did no better than predicting no change, and those with a gap of over 6 eV were about 1.2 eV off. The work and the dipole are unchecked. About a fifth of the library was added after this comparison: most of its magnets, ordered alloys and semimetals, every crystal of over 24 atoms, and those with Pr, Nd or a noble gas.", "properties": {"valence offset": {"bar": "missed, with a mean error in a change of 0.92 eV, against a bar of 0.35 and 1.76 for predicting no change", "least_change_taken_as_resolved": "0.95 eV"}, "conduction offset": {"bar": "missed, with a mean error in a change of 0.70 eV, against a bar of 0.35 and 1.42 for predicting no change", "least_change_taken_as_resolved": "0.95 eV"}}}, "warnings": ["Nothing tests how far the two crystals would react in time, or whether this interface could be grown. Other faces, endings or oxygen contents can give very different values."], "substrate": {"formula": "RuP2", "space_group": "Pnnm", "lattice_lengths_A": [5.105, 5.891, 2.889], "face": "(010)", "cells_in_the_ending": 1, "outer_planes_before_relaxing": "P, Ru at 0.7 Å, P at 1.5 Å, P at 2.9 Å", "on_the_relaxed_bare_face": "each element's outermost atom lies at a depth of 0.0 Å for P and 0.9 Å for Ru", "hse06_gap_eV": 1.05, "r2scan_rvv10_gap_without_spin_orbit_coupling_eV": 0.61, "spin_orbit_coupling_included": true, "bare_ionisation_energy_eV": 6.23, "bare_electron_affinity_eV": 5.18}, "film": {"formula": "GaN", "space_group": "P6_3mc", "lattice_lengths_A": [3.182, 3.182, 5.183], "face": "(11-20)", "cells_in_the_ending": 1, "outer_planes_before_relaxing": "Ga₂N₂, Ga₂N₂ at 1.6 Å", "on_the_relaxed_bare_face": "each element's outermost atom lies at a depth of 0.0 Å for N and 0.2 Å for Ga", "note": "The lattice lengths are the unstrained crystal's, and the bare levels the strained film's.", "hse06_gap_eV": 3.2, "r2scan_rvv10_gap_without_spin_orbit_coupling_eV": 2.32, "spin_orbit_coupling_included": true, "bare_ionisation_energy_eV": 6.66, "bare_electron_affinity_eV": 3.47}, "fit": "1 cell of GaN(11-20) on 2 of RuP₂(010), with [0001] along [100], in 29.5 Å² and 96 atoms; the film is strained by +4.8% and −1.5% in the plane and −1.0% along its normal", "values": {"valence_offset_eV": -0.91, "conduction_offset_eV": 1.24, "work_of_separation_J_per_m2": 2.05, "shortest_distance_across_A": 1.7, "interface_dipole_eV": -0.48, "alignment": "straddling (type I), with the lower conduction edge in RuP₂ and the higher valence edge in RuP₂"}, "standard_errors": {}, "definitions": {"valence_offset_eV": "The film's valence edge less the substrate's.", "conduction_offset_eV": "The film's conduction edge less the substrate's.", "work_of_separation_J_per_m2": "The energy to part the interface into two relaxed slabs, with the film still strained.", "shortest_distance_across_A": "The shortest distance between an atom of the substrate and one of the film.", "interface_dipole_eV": "How far joining raises the film's levels against the substrate's, from where a common vacuum level puts them."}, "search": ["the learned potential PET-MAD, with D3's dispersion, relaxed 32 placings, and has a work of separation of 2.33 J/m² for this one", "RuP₂ ends, before relaxing and in one cell of its face, in P, Ru at 0.7 Å, P at 1.5 Å, P at 2.9 Å", "GaN ends, before relaxing and in one cell of its face, in Ga₂N₂, Ga₂N₂ at 1.6 Å"], "other_endings": [], "bonding": "shortest distance across 1.70 Å (N–P, the film's atom first); contacts within 1.17 times their covalent radii and 0.7 Å of both atoms' shortest: N–P 3.4 per nm² at 1.70 Å, Ga–P 3.4 per nm² at 2.31 Å, N–Ru 3.4 per nm² at 2.44 Å, Ga–Ru 6.8 per nm² at 2.62–3.00 Å", "structure": {"cell_A": [[0.0, 5.105, 0.0], [-5.778, 0.0, 0.0], [0.0, 0.0, 56.0]], "symbols": "P Ru P P Ru P P Ru P P Ru P P Ru P P Ru P P Ru P P Ru P P Ru P P Ru P P Ru P P Ru P P Ru P P Ru P P Ru P P Ru P Ga Ga N N Ga Ga N N Ga Ga N N Ga Ga N N Ga Ga N N Ga Ga N N Ga Ga N N Ga Ga N N Ga Ga N N Ga Ga N N Ga Ga N N Ga Ga N N", "substrate_atoms": 48, "positions_from_the_learned_potential_A": [[-2.89, 4.3, 7.56], [-1.45, 2.59, 8.36], [-2.89, 0.86, 9.01], [-1.44, 3.39, 10.45], [-2.89, 0.0, 11.23], [-1.44, 1.72, 11.94], [-2.89, 4.28, 13.41], [-1.44, 2.55, 14.15], [-2.89, 0.83, 14.9], [-1.44, 3.38, 16.35], [-2.89, 0.0, 17.1], [-1.44, 1.72, 17.84], [-2.89, 4.28, 19.3], [-1.44, 2.55, 20.04], [-2.89, 0.83, 20.79], [-1.44, 3.38, 22.25], [-2.89, 0.0, 22.99], [-1.44, 1.72, 23.73], [-2.89, 4.28, 25.2], [-1.45, 2.57, 25.92], [-2.89, 0.83, 26.69], [-1.46, 3.46, 28.09], [-2.89, 0.06, 28.84], [-1.43, 1.79, 29.42], [-0.0, 4.3, 7.56], [-4.34, 2.59, 8.36], [-5.78, 0.86, 9.01], [-4.33, 3.39, 10.45], [-5.78, 0.0, 11.23], [-4.33, 1.72, 11.94], [0.0, 4.28, 13.41], [-4.33, 2.55, 14.15], [0.0, 0.83, 14.9], [-4.33, 3.38, 16.35], [0.0, 0.0, 17.1], [-4.33, 1.72, 17.84], [0.0, 4.28, 19.3], [-4.33, 2.55, 20.04], [0.0, 0.83, 20.79], [-4.33, 3.38, 22.25], [0.0, 0.0, 22.99], [-4.33, 1.72, 23.73], [-5.78, 4.27, 25.19], [-4.34, 2.55, 25.94], [-5.78, 0.84, 26.66], [-4.36, 3.44, 28.11], [-5.77, 0.05, 28.82], [-4.45, 1.76, 29.5], [-5.66, 1.65, 48.21], [-1.38, 4.2, 48.21], [-5.47, 4.94, 48.44], [-1.57, 2.39, 48.44], [-2.59, 1.76, 46.94], [-4.46, 4.31, 46.94], [-2.59, 4.92, 46.9], [-4.46, 2.37, 46.9], [-5.46, 1.76, 45.29], [-1.58, 4.31, 45.29], [-5.47, 4.91, 45.32], [-1.58, 2.36, 45.32], [-2.57, 1.76, 43.74], [-4.48, 4.32, 43.74], [-2.59, 4.92, 43.74], [-4.46, 2.36, 43.74], [-5.46, 1.76, 42.17], [-1.59, 4.32, 42.17], [-5.47, 4.92, 42.17], [-1.57, 2.36, 42.17], [-2.57, 1.76, 40.59], [-4.48, 4.32, 40.59], [-2.59, 4.92, 40.59], [-4.46, 2.36, 40.59], [-5.46, 1.76, 39.02], [-1.59, 4.32, 39.02], [-5.47, 4.92, 39.02], [-1.57, 2.36, 39.02], [-2.57, 1.76, 37.44], [-4.48, 4.32, 37.44], [-2.59, 4.92, 37.44], [-4.46, 2.36, 37.44], [-5.45, 1.76, 35.87], [-1.58, 4.32, 35.88], [-5.47, 4.91, 35.85], [-1.55, 2.37, 35.9], [-2.57, 1.75, 34.38], [-4.48, 4.31, 34.28], [-2.6, 4.91, 34.31], [-4.44, 2.36, 34.26], [-5.46, 1.73, 32.73], [-1.62, 4.31, 32.7], [-5.53, 4.9, 32.7], [-1.52, 2.39, 32.86], [-2.52, 1.71, 31.42], [-4.56, 4.36, 31.08], [-2.74, 4.92, 31.26], [-4.39, 2.36, 31.1]], "relaxed_positions_A": [[-2.89, 4.3, 7.56], [-1.45, 2.59, 8.36], [-2.89, 0.86, 9.01], [-1.44, 3.39, 10.45], [-2.89, 0.0, 11.23], [-1.44, 1.72, 11.94], [-2.89, 4.28, 13.41], [-1.44, 2.55, 14.15], [-2.89, 0.83, 14.9], [-1.44, 3.38, 16.35], [-2.89, 0.0, 17.1], [-1.44, 1.72, 17.84], [-2.89, 4.28, 19.3], [-1.44, 2.55, 20.04], [-2.89, 0.83, 20.79], [-1.44, 3.38, 22.25], [-2.89, 0.0, 22.99], [-1.44, 1.72, 23.73], [-2.89, 4.27, 25.2], [-1.44, 2.57, 25.92], [-2.88, 0.82, 26.7], [-1.45, 3.45, 28.09], [-2.85, 0.05, 28.87], [-1.4, 1.77, 29.46], [-0.0, 4.3, 7.56], [-4.34, 2.59, 8.36], [-5.78, 0.86, 9.01], [-4.33, 3.39, 10.45], [-5.78, 0.0, 11.23], [-4.33, 1.72, 11.94], [0.0, 4.28, 13.41], [-4.33, 2.55, 14.15], [0.0, 0.83, 14.9], [-4.33, 3.38, 16.35], [0.0, 0.0, 17.1], [-4.33, 1.72, 17.84], [0.0, 4.28, 19.3], [-4.33, 2.55, 20.04], [0.0, 0.83, 20.79], [-4.33, 3.38, 22.25], [0.0, 0.0, 22.99], [-4.33, 1.72, 23.73], [-5.77, 4.27, 25.18], [-4.33, 2.54, 25.95], [-5.78, 0.82, 26.66], [-4.33, 3.42, 28.13], [-5.73, 0.03, 28.85], [-4.45, 1.74, 29.56], [-5.69, 1.58, 48.27], [-1.4, 4.13, 48.26], [-5.5, 4.87, 48.49], [-1.6, 2.32, 48.49], [-2.62, 1.69, 46.99], [-4.48, 4.24, 46.99], [-2.61, 4.85, 46.95], [-4.48, 2.3, 46.96], [-5.49, 1.69, 45.34], [-1.61, 4.24, 45.34], [-5.49, 4.84, 45.37], [-1.61, 2.29, 45.37], [-2.59, 1.69, 43.8], [-4.5, 4.25, 43.8], [-2.61, 4.85, 43.8], [-4.48, 2.29, 43.8], [-5.48, 1.69, 42.22], [-1.61, 4.25, 42.22], [-5.5, 4.85, 42.22], [-1.59, 2.29, 42.22], [-2.59, 1.69, 40.65], [-4.5, 4.25, 40.65], [-2.61, 4.85, 40.65], [-4.48, 2.29, 40.65], [-5.48, 1.69, 39.07], [-1.61, 4.25, 39.07], [-5.5, 4.85, 39.07], [-1.59, 2.29, 39.07], [-2.59, 1.69, 37.5], [-4.5, 4.25, 37.5], [-2.61, 4.85, 37.5], [-4.48, 2.29, 37.5], [-5.48, 1.69, 35.92], [-1.61, 4.25, 35.92], [-5.5, 4.85, 35.92], [-1.58, 2.3, 35.96], [-2.59, 1.68, 34.43], [-4.51, 4.25, 34.33], [-2.63, 4.85, 34.37], [-4.47, 2.3, 34.33], [-5.48, 1.67, 32.78], [-1.67, 4.25, 32.74], [-5.57, 4.84, 32.79], [-1.54, 2.33, 32.91], [-2.53, 1.63, 31.47], [-4.67, 4.34, 31.11], [-2.8, 4.86, 31.29], [-4.39, 2.32, 31.15]], "largest_force_eV_per_A": 0.078}, "run_times": ["structure search with the learned potential PET-MAD and D3 (96 atoms): 170 s on 16 vCPUs (AMD EPYC).", "r²SCAN+rVV10 potentials and edges of a bulk crystal in our DFT code, 2 runs (4 to 6 atoms): 6 s each on 16 vCPUs (AMD EPYC, Intel Xeon).", "HSE06 band edges of a bulk crystal in our DFT code, 2 runs (4 to 6 atoms): 5 to 9 s each on 16 vCPUs (AMD EPYC, Intel Xeon).", "r²SCAN+rVV10 relaxation of a slab in our DFT code, 3 runs (48 to 96 atoms): 56 to 775 s each on 16 vCPUs (Intel Xeon).", "r²SCAN+rVV10 single point of a slab in our DFT code, 3 runs (48 to 96 atoms): 48 to 213 s each on 16 vCPUs (Intel Xeon)."]}